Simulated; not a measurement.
{"formula": "Hf2TiRh3", "space_group": "Immm", "property": "Bader charges", "method": {"name": "r²SCAN, with Bader's analysis of the density", "program": "our DFT code", "known_error": "In our tests on over 100 crystals, our DFT code's and VASP's mean charges of an element differed by 0.01 e in the median, and by about 0.3 e at most, in perchlorates, where our DFT code's match a calculation with all the electrons."}, "notes": ["Sites are numbered by element in the order of the structure's list, and are given only where an element's atoms differ by 0.05 e or more.", "A Bader charge is not an oxidation state: in a salt it's usually smaller, and in an alloy it also counts how the atoms share the space.", "Our own script averages the atoms' charges, and gives any maximum of the density on a bond between two like atoms of a non-metal or metalloid to those atoms.", "Electrons between the atoms, as in an electride, count as an atom's unless the density has a maximum there.", "The values leave out spin–orbit coupling."], "values": {"mean_charges_e": {"Hf": 1.63, "Ti": 1.49, "Rh": -1.59}, "charges_of_unlike_sites_e": {"Rh1": -1.27, "Rh2": -1.74}, "mean_basin_volumes_Å3": {"Hf": 13.6, "Ti": 9.2, "Rh": 21.2}}, "structure": {"cell": {"a": 3.144, "b": 4.334, "c": 14.681}, "sites": [["Hf", "4i", 0, 0, 0.3262], ["Ti", "2b", 0, 0.5, 0.5], ["Rh", "2d", 0.5, 0, 0.5], ["Rh", "4i", 0, 0, 0.1394]], "relaxed_in": "r²SCAN", "starting_structure": "a guess, made by putting other elements into another crystal's structure, and relaxing or resizing it with learned potentials"}, "ground_state": {"method": "r²SCAN", "program": "our DFT code", "energy_above_hull_meV_per_atom": 0, "magnetic_order": "none"}, "run_times": {"this_property": ["Our DFT code, r²SCAN single point with Bader charges (6 atoms, 972 k-points): 33 s on 4 vCPUs (AMD EPYC)."]}}